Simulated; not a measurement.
{"formula": "YRhPtSi2", "space_group": "P4/nmm", "property": "electric field gradients and quadrupole couplings", "method": {"name": "r²SCAN", "program": "dft", "known_error": "These runs use's own PAW data, which differ from the ground state's."}, "notes": ["The gradients are for atoms at rest. Vzz is the tensor's principal value of largest size. A site's number counts its element's sites in the structure's order.", "Spin–orbit coupling is left out, which can move the gradients at and beside Pt. In our tests it moved some heavy elements' by next to nothing, and Bi's in Bi₂Se₃ by over half.", "We haven't compared a gradient at Pt with measurement, so the known error doesn't cover it."], "caution": "Some of these results are doubtful; see the notes after them.", "structure": {"origin_choice": 2, "cell": {"a": 4.107, "c": 9.921}, "sites": [["Y", "2c", 0.25, 0.25, 0.2517], ["Rh", "2a", 0.75, 0.25, 0], ["Pt", "2c", 0.25, 0.25, 0.6297], ["Si", "2b", 0.75, 0.25, 0.5], ["Si", "2c", 0.25, 0.25, 0.8736]], "relaxed_in": "r²SCAN", "starting_structure": "a guess, made by putting other elements into another crystal's structure, and relaxing or resizing it with learned potentials"}, "values": {"sites": {"Y": {"Vzz_1e21_V_per_m2": 2.88, "asymmetry": 0.0}, "Rh": {"Vzz_1e21_V_per_m2": -0.43, "asymmetry": 0.0}, "Pt": {"Vzz_1e21_V_per_m2": 2.05, "asymmetry": 0.0, "Vzz_axis": "along c (towards a neighbouring Si)"}, "Si1": {"Vzz_1e21_V_per_m2": -2.75, "asymmetry": 0.0}, "Si2": {"Vzz_1e21_V_per_m2": -0.86, "asymmetry": 0.0}}}, "ground_state": {"method": "r²SCAN", "program": "dft", "energy_above_hull_meV_per_atom": 0, "magnetic_order": "none"}, "notes_on_the_results": {"notes": ["By Löwdin's projections in the DFT code, Pt's d orbitals hold 8.93 electrons, and dxy + dx²−y² − (dxz + dyz)/2 − dz² is −0.04, with z along the axis of Vzz. These counts move charge from anions to cations, so they compare only between sites with like neighbours, and to about 0.03 electron. A positive imbalance makes Vzz more positive, but uneven p orbitals, which aren't counted, often outweigh it.", "The gradient at Pt is what is left of large parts that cancel.", "At Y, Rh, Si1 and Si2, a coarser mesh of k-points may change the gradient by up to a quarter, or by 0.04 × 10²¹ V/m² where it is small."]}, "run_times": {"this_property": ["r²SCAN single point with electric field gradients (10 atoms, 2,352 k-points): 84 s on 4 vCPUs (Intel Xeon).", "r²SCAN single point with electric field gradients on a coarser k-mesh as a check (10 atoms, 1,152 k-points): 31 s on 4 vCPUs (Intel Xeon).", "r²SCAN single point (10 atoms, 576 k-points): 22 s on 4 vCPUs (AMD EPYC).", "Together these used 9.1 vCPU-minutes."]}}